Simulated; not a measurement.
{"series": "Adsorption of the methylaluminium chlorides on a free monolayer of h-BN, beyond DFT", "what_changes": "the number of Cl", "about": "These values are gathered from the members' own records, and the series may have further members that aren't given here. A pair of members is compared in the methods that have both. The methods disagree on it if two put it in opposite orders, each by more than any stated margin, and it's otherwise too close to tell if one is within that margin. Signs are counted likewise. A percentage is null where the mean size is within the margin. Agreement between methods doesn't show that they're right.", "quantities": [{"quantity": "adsorption energy, in eV", "methods_and_checks": ["Plane-wave PAW DFT, with one adsorbate in a periodic slab's cell. A learned potential proposed the poses, r²SCAN+rVV10 relaxed the best, and the other functionals took its lowest structure, which they relaxed again on metals and left as it was elsewhere, so another form may be lower in them. Each value is for the lowest structure found in which the adsorbate stays whole, counted from the clean slab and the free adsorbate, and is negative for binding. A member that reacted in every start, or in effect in its lowest structure, is missing. Reactions weren't searched for and no barrier was calculated, so a member with no remark on a lower product may be only metastable too. Members can also differ in their cell, as each one's coverage shows, and unlike surfaces in their slab's thickness and in how fully they're ended. The methods beyond DFT are single points on r²SCAN+rVV10's structures. The RPA takes the whole slab and PBEsol's orbitals, and rSE adds renormalised single excitations. A CCSD(T)-corrected value is RPA+rSE's on the slab, or failing that r²SCAN+rVV10's, plus CCSD(T)'s difference from it on a capped cluster."], "members": [{"member": "AlMe3", "note": "0.7 per nm²; Al partly bonded to the surface's N at 2.47 Å; counted from the monomer, though its vapour can be largely dimers; in r²SCAN+rVV10 its class is unchecked against measurements; in CCSD(T) its class is unchecked against measurements", "CCSD(T)-corrected": -0.51, "RPA+rSE": -0.56, "RPA": -0.4, "r²SCAN+rVV10": -0.59, "rev-vdW-DF2": -0.52, "RPBE-D3": -0.48, "HSE06-D3": -0.59, "ωB97M-V": -0.68}, {"member": "AlMe2Cl", "note": "0.7 per nm²; Al partly bonded to the surface's N at 2.35 Å; counted from the monomer, though its vapour can be largely dimers; in r²SCAN+rVV10 its class is unchecked against measurements; in CCSD(T) its class is unchecked against measurements", "CCSD(T)-corrected": -0.53, "RPA+rSE": -0.58, "RPA": -0.43, "r²SCAN+rVV10": -0.61, "rev-vdW-DF2": -0.52, "RPBE-D3": -0.49, "HSE06-D3": -0.62, "ωB97M-V": -0.7}, {"member": "AlCl3", "note": "0.7 per nm²; Al bonded to the surface's N at 2.15 Å; counted from the monomer, though its vapour can be largely dimers; in r²SCAN+rVV10 its class is unchecked against measurements; in CCSD(T) its class is unchecked against measurements", "CCSD(T)-corrected": -0.73, "RPA+rSE": -0.79, "RPA": -0.64, "r²SCAN+rVV10": -0.82, "rev-vdW-DF2": -0.71, "RPBE-D3": -0.69, "HSE06-D3": -0.87, "ωB97M-V": -0.91}], "agreement": {"margin": 0.05, "all methods": {"on_each_member's_sign": {"agree": 3, "disagree": 0}, "on_each_pair's_order": {"agree": 2, "disagree": 0, "too_close_to_tell": 1}}, "RPA+rSE against CCSD(T)-corrected": {"on_each_member's_sign": {"agree": 3, "disagree": 0}, "on_each_pair's_order": {"agree": 2, "disagree": 0, "too_close_to_tell": 1}, "mean_difference": -0.0533, "mean_absolute_difference_as_percent_of_the_mean_size": 9.0, "mean_absolute_difference_in_changes_between_members_as_percent_of_their_mean_size": 4.5}, "RPA against CCSD(T)-corrected": {"on_each_member's_sign": {"agree": 3, "disagree": 0}, "on_each_pair's_order": {"agree": 2, "disagree": 0, "too_close_to_tell": 1}, "mean_difference": 0.1, "mean_absolute_difference_as_percent_of_the_mean_size": 16.9, "mean_absolute_difference_in_changes_between_members_as_percent_of_their_mean_size": 9.1}, "r²SCAN+rVV10 against CCSD(T)-corrected": {"on_each_member's_sign": {"agree": 3, "disagree": 0}, "on_each_pair's_order": {"agree": 2, "disagree": 0, "too_close_to_tell": 1}, "mean_difference": -0.0833, "mean_absolute_difference_as_percent_of_the_mean_size": 14.1, "mean_absolute_difference_in_changes_between_members_as_percent_of_their_mean_size": 4.5}, "rev-vdW-DF2 against CCSD(T)-corrected": {"on_each_member's_sign": {"agree": 3, "disagree": 0}, "on_each_pair's_order": {"agree": 2, "disagree": 0, "too_close_to_tell": 1}, "mean_difference": 0.00667, "mean_absolute_difference_as_percent_of_the_mean_size": 2.3, "mean_absolute_difference_in_changes_between_members_as_percent_of_their_mean_size": 13.6}, "RPBE-D3 against CCSD(T)-corrected": {"on_each_member's_sign": {"agree": 3, "disagree": 0}, "on_each_pair's_order": {"agree": 2, "disagree": 0, "too_close_to_tell": 1}, "mean_difference": 0.0367, "mean_absolute_difference_as_percent_of_the_mean_size": 6.2, "mean_absolute_difference_in_changes_between_members_as_percent_of_their_mean_size": 4.5}, "HSE06-D3 against CCSD(T)-corrected": {"on_each_member's_sign": {"agree": 3, "disagree": 0}, "on_each_pair's_order": {"agree": 2, "disagree": 0, "too_close_to_tell": 1}, "mean_difference": -0.103, "mean_absolute_difference_as_percent_of_the_mean_size": 17.5, "mean_absolute_difference_in_changes_between_members_as_percent_of_their_mean_size": 27.3}, "ωB97M-V against CCSD(T)-corrected": {"on_each_member's_sign": {"agree": 3, "disagree": 0}, "on_each_pair's_order": {"agree": 2, "disagree": 0, "too_close_to_tell": 1}, "mean_difference": -0.173, "mean_absolute_difference_as_percent_of_the_mean_size": 29.4, "mean_absolute_difference_in_changes_between_members_as_percent_of_their_mean_size": 4.5}}}]}